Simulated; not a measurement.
{"solid": "V5O9", "about": "A crystal that was calculated as a possible film or rival in conductors' atomic layer deposition. It may be unstable, or no solid at these temperatures. It was relaxed from a database's structure, with no shaking. No other forms were searched, so this needn't be the lowest or the usual one.", "method": "Plane-wave PAW DFT, with no Hubbard U or spin–orbit coupling. rev-vdW-DF2 made the structures, and the other functionals are single points on those. Each energy had a search for lower electronic states, and is extrapolated to no smearing. optB88-vdW is close kin to rev-vdW-DF2, so their agreement shows little, and RPBE has no dispersion, which leaves layered and molecular crystals strained or unbound. Every functional's thermal terms come from rev-vdW-DF2's harmonic phonons (by phonopy), at a fixed volume, with no electronic, magnetic or configurational entropy. Melting, sublimation and other changes of phase are ignored.", "lab_check": "This sort of solid hasn't been checked against measurements here.", "formation_in_eV_an_atom": {"from": "solid V and O₂ as an ideal gas at 1 bar", "static_energy": {"rev-vdW-DF2": -2.509, "r²SCAN+rVV10": -2.73, "optB88-vdW": -2.611, "RPBE": -2.173}, "agreement_on_that": "The methods agree on the sign, and range over 0.56 eV an atom, or 22% of their mean.", "enthalpy_at_298_K": {"rev-vdW-DF2": -2.501, "r²SCAN+rVV10": -2.721, "optB88-vdW": -2.603, "RPBE": -2.164}, "free_energy_at_200_°C": {"rev-vdW-DF2": -2.208, "r²SCAN+rVV10": -2.428, "optB88-vdW": -2.31, "RPBE": -1.871}, "free_energy_at_300_°C": {"rev-vdW-DF2": -2.147, "r²SCAN+rVV10": -2.367, "optB88-vdW": -2.249, "RPBE": -1.81}, "free_energy_at_400_°C": {"rev-vdW-DF2": -2.087, "r²SCAN+rVV10": -2.308, "optB88-vdW": -2.189, "RPBE": -1.751}}, "in_rev-vdW-DF2": {"space_group": "P-1 (2)", "volume_in_Å³_an_atom": 9.99, "shortest_distances_in_Å": {"O–O": 2.544, "O–V": 1.796, "V–V": 2.768}, "structure": {"cell": {"a_Å": 5.474, "b_Å": 7.012, "c_Å": 8.36, "alpha": 69.212, "beta": 75.195, "gamma": 70.835}, "fractional_positions": "V 0.5000 0.0000 0.0000; V 0.1551 0.3392 0.7942; V 0.8449 0.6608 0.2058; V 0.7833 0.6721 0.5801; V 0.2167 0.3279 0.4199; V 0.5000 0.5000 0.0000; V 0.1583 0.8346 0.7956; V 0.8417 0.1654 0.2044; V 0.7800 0.1749 0.5755; V 0.2200 0.8251 0.4245; O 0.4125 0.8067 0.9212; O 0.5875 0.1933 0.0788; O 0.0907 0.1490 0.6779; O 0.9093 0.8510 0.3221; O 0.2404 0.5348 0.8618; O 0.7596 0.4652 0.1382; O 0.9141 0.8669 0.6343; O 0.0859 0.1331 0.3657; O 0.8748 0.8495 0.9779; O 0.1252 0.1505 0.0221; O 0.5268 0.1871 0.7598; O 0.4732 0.8129 0.2402; O 0.1905 0.5296 0.5406; O 0.8095 0.4704 0.4594; O 0.7843 0.4902 0.8003; O 0.2157 0.5098 0.1997; O 0.4369 0.7961 0.5802; O 0.5631 0.2039 0.4198"}, "phonons": {"atoms_in_the_supercell": 84, "highest_in_cm⁻¹_with_no_LO–TO_splitting": 637, "zero_point_energy_in_eV_an_atom": 0.066, "entropy_at_298_K_in_J/K_a_mole_of_formula_units": 238.8}}, "moments_in_μB": {"rev-vdW-DF2": {"largest_on_an_atom": 1.48, "net_a_formula_unit": 7.0}, "r²SCAN+rVV10": {"largest_on_an_atom": 1.54, "net_a_formula_unit": 7.0}, "optB88-vdW": {"largest_on_an_atom": 1.49, "net_a_formula_unit": 7.0}, "RPBE": {"largest_on_an_atom": 1.5, "net_a_formula_unit": 7.0}}, "doubts": ["Only collinear magnetic orders that fit this cell were searched. Without a U these functionals describe such a salt's open d shells poorly."], "run_times": ["rev-vdW-DF2 relaxation of a crystal (28 atoms): 37 s on 16 vCPUs (AMD EPYC).", "rev-vdW-DF2 single point, with a search for lower electronic states (28 atoms): 151 s on 16 vCPUs (Intel Xeon).", "r²SCAN+rVV10 single point, with a search for lower electronic states (28 atoms): 108 s on 16 vCPUs (AMD EPYC).", "optB88-vdW single point, with a search for lower electronic states (28 atoms): 144 s on 16 vCPUs (Intel Xeon).", "RPBE single point, with a search for lower electronic states (28 atoms): 122 s on 16 vCPUs (Intel Xeon).", "rev-vdW-DF2 forces for phonopy's finite displacements, in the DFT code (84 atoms): 2,176 s on 16 vCPUs (Intel Xeon)."]}